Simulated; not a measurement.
{"formula": "RbGdSiS4", "space_group": "Pnma", "property": "magnetic ordering temperature, exchange couplings and magnons", "method": {"name": "r²SCAN+rVV10 fit to collinear orders' energies, with a classical Monte Carlo", "program": "The DFT code and UppASD 6.0.2", "known_error": "Our tests had too few crystals with such spins to give its error."}, "notes": ["These values belong to the calculated collinear order, which may well not be the real one, and another order would have others.", "The couplings are from the energies of collinear orders, with the relaxed crystal held. 12 runs were made, in cells of up to 56 atoms. The k-meshes have 8 to 18 points.", "The Curie–Weiss temperature is much rougher than an ordering temperature, and can have the wrong sign where couplings compete.", "A coupling's neighbours are the number of such pairs that an atom of its first site has, on average.", "With the same couplings, quantum spins S would have mean-field and Curie–Weiss temperatures (S + 1)/S times as large as these classical ones.", "The model leaves out the spins' dipolar energy, which matters where they order at a few kelvin.", "The remaining notes are on the crystal's structure and ground state.", "The gap in r²SCAN+rVV10 is typically 20 to 30% too narrow, by our tests.", "r²SCAN+rVV10 can choose the wrong magnetic order, or give one to a crystal that really has none."], "caution": "Some of these results are doubtful; see the notes after them.", "structure": {"cell": {"a": 16.907, "b": 6.577, "c": 6.362}, "sites": [["Rb", "4c", 0.2181, 0.25, 0.0222], ["Gd", "4c", 0.4756, 0.25, 0.2073], ["Si", "4c", 0.4131, 0.25, 0.7091], ["S", "4c", 0.0332, 0.25, 0.8843], ["S", "4c", 0.3373, 0.25, 0.4483], ["S", "8d", 0.1053, 0.4983, 0.413]], "relaxed_in": "r²SCAN+rVV10", "starting_structure": "a guess, made by putting other elements into another crystal's structure, and relaxing or resizing it with learned potentials"}, "values": {"neel_temperature_K": 0.31, "mean_field_temperature_K": 2.0, "curie_weiss_temperature_K": -1.7, "model_keeps_the_order": true, "magnon_bandwidth_meV": 0.17, "fastest_magnon_speed_km_per_s": 0.042, "mean_spins_with_what_they_induce_μB": {"Gd": 7.0}, "chief_couplings": [{"pair": "Gd–Gd", "distance_Å": 4.3, "neighbours": 2, "spins": "opposed", "J_meV": -0.28}, {"pair": "Gd–Gd", "distance_Å": 5.04, "neighbours": 2, "spins": "opposed", "J_meV": 0.05}, {"pair": "Gd–Gd", "distance_Å": 6.36, "neighbours": 2, "spins": "parallel", "J_meV": 0.08}, {"pair": "Gd–Gd", "distance_Å": 6.58, "neighbours": 2, "spins": "parallel", "J_meV": -0.05}]}, "ground_state": {"method": "r²SCAN+rVV10", "program": "dft", "energy_above_hull_meV_per_atom": 8, "magnetic_order": "antiferromagnetic", "kind_of_order_is_decided_in_this_method": false}, "notes_on_the_results": {"notes": ["They are fitted to E = −Σ J e·e over pairs of unit vectors, so a positive J favours parallel spins. There are 5 couplings, out to 8.5 Å, which take in those of longer bonds. Of the couplings, 1 is too small to tell from none, and taken as none. The fit misses the energies by 0.00 meV per spin, where those energies span 0.73 meV per spin.", "All of one atom's couplings add up to: Gd +0.53 meV. In such a sum each counts as positive where it favours this order. In the model, parallel spins lie 0.48 meV per spin above this order, with the structure held.", "In the model this order is stable against every small turn, so no spiral, canting or other order lies lower.", "In one direction its order has next to no stiffness, since its layers or chains are hardly coupled or since couplings cancel, and a lone layer or chain of such spins never quite orders. So the Monte Carlo's figure is only an estimate: the temperature at which the order spreads across the finite sample that was simulated, or across one of its layers. Whether and where the real crystal orders would depend on its anisotropy and on quantum fluctuations, which are left out.", "The magnons are from linear spin-wave theory without anisotropy. The long waves' speed in the slowest direction couldn't be settled.", "The remaining notes are on the crystal's structure and ground state.", "The crystal lies 8 meV per atom above another structure of this formula, one from our own calculations in space group P2_1.", "The magnetic order is undecided, since the lowest states are too close to rank with confidence."]}, "run_times": {"this_property": ["r²SCAN+rVV10 single point, 12 runs (spin-polarised): from 22 s (28 atoms, 18 k-points) to 42 s (56 atoms, 12 k-points) on 16 vCPUs (Intel Xeon), summing to 6.7 min.", "UppASD, classical Heisenberg Monte Carlo temperature scan with the model's ground state and spin waves (4 spins and 16 couplings per cell, supercells of some thousands of spins): 66 s on 16 vCPUs (AMD EPYC).", "Together these used 2.1 vCPU-hours."]}}